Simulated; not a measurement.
{"property": "nucleation of a metal on a surface: a small cluster, flat against heaped", "metal": "Zn", "atoms": 5, "substrate": "α-cristobalite SiO₂(101) with 4.9 F per nm²", "series": ["Zn clusters on α-cristobalite SiO₂(101) with 4.9 F per nm², by the number of atoms", "Clusters of 5 atoms on α-cristobalite SiO₂(101) with 4.9 F per nm², by the metal", "Clusters of 5 Zn atoms, by the substrate"], "slab": "The slab was cut from the bulk crystal, with two sheets of tetrahedra. Its lowest layers are held at the bulk's places, and their cut bonds are capped with H. Its top was annealed with the learned potential PET-MAD-S 1.6, and r²SCAN+rVV10 then chose among several forms. Its cell has 104 atoms.", "method": "Plane-wave PAW DFT, with a dipole correction, a 2×2 k-mesh and 0.03 eV of Gaussian smearing, from which the energies are extrapolated to none. r²SCAN+rVV10 (cutoff 570 eV) chose the structures. PBEsol (510 eV) and rev-vdW-DF2 (510 eV) relaxed those again wherever they give a value, with no wider search. All are on r²SCAN+rVV10's lattice. In the DFT code each final energy had a search for lower electronic states with collinear spins, which doesn't try every magnetic order. There is no spin–orbit, zero-point or thermal term, and no vibrations were calculated. The free atom is in each method's lowest state, which needn't be the real atom's.", "search": "The learned potentials PET-MAD-S v1.6.0 and PET-OMat-S v1.0.0 (with D3) and a third one relaxed 530 random, grown and altered starts, and any that split or came within 4.3 Å of its periodic image was dropped. r²SCAN+rVV10 at 450 eV on a 1×1 k-mesh shifted off Γ began to relax 22 of their low structures, and went on with 8, of which 4 had the full settings. A potential also chose some of the relaxations' steps, but every structure here ends on DFT's own forces (at most 0.06 eV/Å, or 0.08 in the other relaxed methods).", "definitions": "A cluster is heaped if an atom sits on top of others, or stands over 1.2 Å above one and clearly further from the slab, so an upright one counts. Any other is called flat, and can be tilted, puckered or even three-dimensional. Either may be a saddle. One under which a bond of the slab has parted counts apart, as reacted. Reactions, alloying and defects weren't searched for. But for their difference, the energies are of the lower of flat and heaped, and a positive binding is a gain.", "known_errors": "This method missed our own marks against measurements. In r²SCAN+rVV10, dimers' binding on metals had a median error of 47% (0.09 eV; always guessing the measured median gives 34%), too strong in 6 of 14, with the right sign in 10 of 11 changes over 0.1 eV. Lone atoms' binding, nearly all on metals, had a median error of 26% (0.53 eV; always guessing the measured median gives 15%), too strong in 21 of 26, with the right sign in 48 of 62 changes over 0.1 eV. Whether the flat cluster of six is the lower gave the observed wetting in 50 of 59 pairs, and wrongly said 'wets' in 9 and 'does not wet' in 0, while guessing that metals alone are wetted gets 50. No nitride, silica or passivated face was among these. A search of twice the effort from another seed, on 25 random pairs of this sort, ended over 0.1 eV lower for 8 of 129 structures and as much higher for 1 (by at most 1.2 eV, or 11% of that one's binding against free atoms). It found 6 forms that the first hadn't, and missed 3. With a denser mesh (and a metal one layer thicker) or a wider sheet, the binding per atom of 12 clusters of four against free atoms moved by at most 0.09 eV (2%). Heaped less flat moved by at most 0.11 eV (10% of its mean size), but for one case whose new search missed the lowest heap, by 2.0 eV.", "doubts": ["Some of these results are doubtful; see the notes after them."], "note": "Its flat form's atoms differ in height by 1.5 Å, so that form isn't a level layer.", "energies_eV": {"heaped less flat, for the whole cluster (positive if flat is lower)": {"r²SCAN+rVV10": -0.57, "PBEsol": -0.61, "rev-vdW-DF2": -0.32}, "binding per atom, against lone adatoms": {"r²SCAN+rVV10": 0.3, "PBEsol": 0.36, "rev-vdW-DF2": 0.12}, "binding of the last atom, against a lone adatom": {"r²SCAN+rVV10": 0.33, "PBEsol": 0.33, "rev-vdW-DF2": 0.13}, "energy per atom over the bulk metal": {"r²SCAN+rVV10": 1.24, "PBEsol": 1.19, "rev-vdW-DF2": 0.87}, "binding per atom, against free atoms": {"r²SCAN+rVV10": 0.44, "PBEsol": 0.4, "rev-vdW-DF2": 0.24}, "binding against two clusters, of 3 and 2 atoms": {"r²SCAN+rVV10": 1.05, "PBEsol": 1.17, "rev-vdW-DF2": 0.53}}, "agreement_on_the_sign": {"heaped less flat, for the whole cluster (positive if flat is lower)": "all 3 methods agree", "binding per atom, against lone adatoms": "all 3 methods agree"}, "structures_in_r²SCAN+rVV10": {"surface_cell_ang": [[12.86, 0.0], [-2.05, 12.69]], "flat": {"shape": "three-dimensional", "raised_atoms": 0, "distances_between_neighbours_ang": [2.69, 2.69, 2.69, 2.7, 2.78, 2.78], "each_atom's_nearest_in_the_slab_ang": ["F 3.15", "O 3.35", "F 3.13", "F 3.41", "F 3.17"], "heights_over_the_clean_slab's_highest_atom_but_H_ang": [2.71, 1.24, 2.29, 1.25, 2.41], "largest_move_of_a_slab_atom_but_H_ang": 0.04, "bader_charge_e": 0.15, "atoms'_Hirshfeld_moments_muB": [0.0, 0.0, 0.0, 0.0, 0.0], "moment_of_the_cell_muB": 0.0, "highest_filled_and_lowest_empty_level_on_the_mesh_from_the_vacuum_eV": [-5.08, -2.77], "binding_within_the_cluster_lifted_off_and_frozen_eV": 1.09, "binding_of_that_frozen_cluster_to_the_slab_eV": 0.55, "distance_to_its_periodic_image_ang": 8.1, "atoms_from_its_middle_ang": ["Zn 0.23 0.23 0.73", "Zn 2.36 -0.49 -0.74", "Zn 0.63 -2.40 0.31", "Zn -0.76 2.27 -0.73", "Zn -2.45 0.39 0.43"], "nearest_slab_atoms_ang": ["F -0.86 -0.90 -2.00", "O 0.64 0.64 -3.39", "F 0.93 4.92 -2.44", "F 2.86 -4.09 -1.98", "F 4.66 1.73 -2.44"]}, "heaped": {"shape": "three-dimensional", "raised_atoms": 1, "distances_between_neighbours_ang": [2.56, 2.57, 2.58, 2.58, 2.58, 2.59, 2.65], "each_atom's_nearest_in_the_slab_ang": ["O 3.51", "F 4.78", "O 3.45", "F 3.22", "O 3.42"], "heights_over_the_clean_slab's_highest_atom_but_H_ang": [1.35, 3.78, 1.89, 2.52, 1.19], "largest_move_of_a_slab_atom_but_H_ang": 0.08, "bader_charge_e": 0.13, "atoms'_Hirshfeld_moments_muB": [0.0, 0.0, 0.0, 0.0, 0.0], "moment_of_the_cell_muB": 0.0, "highest_filled_and_lowest_empty_level_on_the_mesh_from_the_vacuum_eV": [-5.21, -2.8], "binding_within_the_cluster_lifted_off_and_frozen_eV": 1.75, "binding_of_that_frozen_cluster_to_the_slab_eV": 0.45, "distance_to_its_periodic_image_ang": 8.4, "atoms_from_its_middle_ang": ["Zn -1.73 0.60 -0.80", "Zn -1.10 0.10 1.63", "Zn 0.59 -0.38 -0.25", "Zn 0.04 2.06 0.38", "Zn 2.19 -2.37 -0.96"], "nearest_slab_atoms_ang": ["F 0.57 3.03 -2.64", "O 0.26 -1.29 -3.56", "F 4.26 -0.19 -2.61", "O -3.47 1.91 -3.55", "F -4.97 0.37 -2.14", "F -1.23 -2.83 -2.15"]}}, "lone_adatom": {"binding_against_the_free_atom_eV": {"r²SCAN+rVV10": 0.14, "PBEsol": 0.03, "rev-vdW-DF2": 0.11}, "in_r²SCAN+rVV10": {"each_atom's_nearest_in_the_slab_ang": ["F 3.54"], "heights_over_the_clean_slab's_highest_atom_but_H_ang": [1.25], "largest_move_of_a_slab_atom_but_H_ang": 0.02, "bader_charge_e": 0.05, "atoms'_Hirshfeld_moments_muB": [0.0], "moment_of_the_cell_muB": 0.0, "highest_filled_and_lowest_empty_level_on_the_mesh_from_the_vacuum_eV": [-6.4, -2.27]}}, "free_atom's_unpaired_electrons": {"r²SCAN+rVV10": 0.0, "PBEsol": 0.0, "rev-vdW-DF2": 0.0, "HSE06+D3(BJ)": 0.0}, "bulk_metal_cohesive_energy_eV": {"r²SCAN+rVV10": 1.69, "PBEsol": 1.58, "rev-vdW-DF2": 1.1}, "clean_slab_in_r²SCAN+rVV10": {"band_edges_from_the_vacuum_on_a_2x2_mesh_through_Gamma_eV": [-9.39, -2.32]}, "other_runs": "Those of the lone adatom, the clean slab and the other references are in this pair's record of two atoms, and each smaller cluster's in its own.", "notes_on_the_results": {"doubts": ["With 5 Zn a learned potential gave a lower structure that came too near its periodic image, such as an endless chain, so a larger cell may hold a lower and longer shape."]}, "run_times": ["relaxations with a learned potential, and not DFT, 5 runs (109 atoms): 1 to 27 s each on one shared H100.", "search for a cluster's structures on the learned potential PET-MAD-S v1.6.0 (109 atoms): 1,180 s on 8 vCPUs (AMD EPYC).", "search for a cluster's structures on the learned potential PET-OMat-S v1.0.0 (109 atoms): 871 s on 8 vCPUs (AMD EPYC).", "r²SCAN+rVV10 points of a first look at a cluster, in the DFT code, 7 runs (109 atoms): 106 to 341 s each on 8 vCPUs (AMD EPYC, Intel Xeon).", "r²SCAN+rVV10 points of a first look at a cluster (first steps chosen on PET-MAD-S v1.6.0, corrected to them), in the DFT code, 8 runs (109 atoms): 135 to 828 s each on 8 vCPUs (AMD EPYC, AMD EPYC 9755, Intel Xeon).", "r²SCAN+rVV10 points of a first look at a cluster (first steps chosen on PET-OMat-S v1.0.0, corrected to them), in the DFT code, 7 runs (109 atoms): 112 to 157 s each on 8 vCPUs (AMD EPYC, AMD EPYC 9755, Intel Xeon).", "r²SCAN+rVV10 points that relax a cluster, in the DFT code, 7 runs (109 atoms): 86 to 1,228 s each on 8 vCPUs (AMD EPYC, Intel Xeon).", "r²SCAN+rVV10 points that relax a cluster (first steps chosen on PET-MAD-S v1.6.0, corrected to them), in the DFT code (109 atoms): 83 s on 8 vCPUs (AMD EPYC).", "r²SCAN+rVV10 points that relax a cluster, with the search for lower states, in the DFT code, 4 runs (109 atoms): 248 to 827 s each on 16 vCPUs (AMD EPYC, Intel Xeon).", "PBEsol points that relax a cluster, with the search for lower states, in the DFT code, 2 runs (109 atoms): 121 to 154 s each on 16 vCPUs (AMD EPYC).", "rev-vdW-DF2 points that relax a cluster, with the search for lower states, in the DFT code, 2 runs (109 atoms): 172 to 196 s each on 16 vCPUs (AMD EPYC).", "r²SCAN+rVV10 single points of a cluster lifted off its slab, with the search for lower states, in the DFT code, 2 runs (5 atoms): 52 to 173 s each on 8 vCPUs (AMD EPYC, Intel Xeon)."]}